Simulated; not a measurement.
{"formula": "LaFeN3", "space_group": "P-1", "property": "plasma frequency and Fermi velocity", "method": {"name": "r²SCAN", "program": "The DFT code and BoltzTraP2 26.3.1", "known_error": "In our tests on 28 metals, its plasma frequencies missed the measured ones by 13% in the median and were mostly too high, most of all in the magnets Fe and FeSn, at 1.7 and 2.6 times the measured."}, "notes": ["BoltzTraP2 interpolated the bands from 1190 irreducible k-points. The sums over the Fermi surface are at 300 K, without spin–orbit coupling. The plasma frequency is Drude's, unscreened. All electrons are taken to have one mean free path λ, which isn't calculated. Correlations that make electrons heavier are left out.", "These are the figures of the magnetic order that is given, and can change much with that order.", "The remaining notes are on the crystal's structure and ground state.", "r²SCAN can give a metal moments that are too large, or that the real one lacks, and can choose the wrong order."], "caution": "Some of these results are doubtful; see the notes after them.", "structure": {"cell": {"a": 4.065, "b": 5.432, "c": 6.404, "alpha": 72.73, "beta": 82.2, "gamma": 79.83}, "sites": [["La", "2i", 0.2243, 0.1717, 0.2332], ["Fe", "2i", 0.3606, 0.3914, 0.6682], ["N", "2i", 0.0026, 0.2925, 0.8445], ["N", "2i", 0.3, 0.7291, 0.0871], ["N", "2i", 0.3612, 0.7465, 0.5422]], "relaxed_in": "r²SCAN", "starting_structure": "a guess, made by putting other elements into another crystal's structure, and relaxing or resizing it with learned potentials"}, "values": {"plasma_frequency_eV": 0.32, "rms_fermi_velocity_1e5_m_per_s": 1.07, "resistivity_times_mean_free_path_1e-16_ohm_m2": 559, "lowest_plasma_frequency_eV": 0.24, "highest_plasma_frequency_eV": 0.44, "resistivity_times_mean_free_path_along_best_axis_1e-16_ohm_m2": 354, "resistivity_times_mean_free_path_along_worst_axis_1e-16_ohm_m2": 861}, "ground_state": {"method": "r²SCAN", "program": "dft", "energy_above_hull_meV_per_atom": 150, "magnetic_order": "antiferromagnetic"}, "notes_on_the_results": {"notes": ["The plasma frequency is 0.44 eV at 24° from the normal to the bc plane, 0.26 at 9° from [1−11] and 0.24 at 17° from [111], with a root mean square of 0.32. On their own k-mesh, these sums have 0.046 states per eV and atom at the Fermi level.", "The resistivity times λ is 354 × 10⁻¹⁶ Ω m² at 28° from the normal to the bc plane, 726 at 10° from [1−11] and 861 at 12° from b, with a harmonic mean of 559.", "In this method it has few carriers, whose number rests on a slight overlap of the bands, so these figures are only rough.", "The remaining notes are on the crystal's structure and ground state.", "The crystal's relaxation began in space group C2/m with 10 atoms in the primitive cell, and didn't keep that symmetry.", "The pattern of the opposed spins is in doubt, since the order that was lowest in rougher runs seems to lack a change of structure by which the ground state gained.", "Against the structure on which the magnetic orders were first compared, the lowest one's relaxation strains the crystal by up to 13.3% and shifts atoms by up to 0.45 Å.", "The ground state's bands, in r²SCAN, touch or overlap only slightly, and that functional can close a real gap."]}, "run_times": {"this_property": ["r²SCAN single point with band energies, 6 runs (20 atoms, 324 k-points, spin-polarised): from 48 s (bands at 164 k-points) to 80 s (bands at 595 k-points) on 16 vCPUs (AMD EPYC), summing to 6.7 min.", "BoltzTraP2, band interpolation and Boltzmann transport, 3 runs (20 atoms, 10 bands): from 3 s (388 irreducible k-points) to 9 s (1,190 irreducible k-points) on 4 vCPUs (AMD EPYC), summing to 16 s.", "Together these used 1.8 vCPU-hours."]}}